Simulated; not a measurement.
{"property": "segregation of a dopant, solute or vacancy to a planar fault", "host": "AlN", "host_structure": "wurtzite", "fault": "I1 stacking fault on (0 0 0 1)", "guest": "Te on a site of N, at a charge of +1", "series": ["Guests on sites of N at the I1 stacking fault on (0 0 0 1) in wurtzite AlN"], "definition": "A segregation energy is that of the cell with the guest at a site, less that with it at the reference, 13.4 Å from the fault's middle. A negative one means that the fault binds the guest. The cell has a uniform background of opposite charge, and no free carriers. The record is for this charge alone, which needn't be the stable one. The fault is polar: in r²SCAN an electron's potential energy steps by −0.291 eV across it, as the height rises towards the cation face. So a positive guest lies 0.291 eV higher anywhere above the fault, until free carriers screen the step. Its energies are shifted to count from the crystal on the other side, with the repeated cell's own field taken out. Every method takes r²SCAN's step, so they agree more than they otherwise would.", "method": "r²SCAN, with plane waves and PAW, in a fixed periodic cell of 264 sites, in which the faults lie 27 Å apart and the guest 10.8 Å from its images. The learned potential PET-MAD, which knows no charge, relaxed 24 starts, with the guest or its neighbours pushed off each site. r²SCAN relaxed every atom, from each ideal site and from a form off it, shaken and without symmetry. The plane waves faded out smoothly about a cutoff of 510 eV, with Gaussian smearing of 0.01 eV, and energies are taken to zero width. The k-mesh was 2×2×1, shifted off Γ. The DFT code's search for lower electronic states ran on each final structure, and included magnetic ones. HSE06 and PBEsol repeated the main sites as single points on r²SCAN's structures, at 480 and 480 eV. The structures were scaled by 1.002 for PBEsol, which brings the pure host to that functional's own volume. There is no spin–orbit coupling, and no vibration or temperature. Neighbours are listed out to 2.30 Å, or to 1.22 times the nearest one's distance if that is more.", "known_errors": "No segregation energy has been checked against a measurement. Wider or longer cells moved ten guests' energies by 0.003 eV (3%) on average, and at most by 0.019. A search with about three times the starts, and harder shakes, changed one of 32 cases drawn at random by over 0.01 eV: an interstitial H, by 0.08. None of those guests had a lone pair.", "doubts": ["Some of these results are doubtful; see the notes after them."], "segregation_energy_on_the_site_nearest_the_fault's_middle_eV": {"r2SCAN": -0.115, "HSE06": -0.125, "PBEsol": -0.091}, "agreement": "The methods agree on the sign. They span 0.034, or 31% of their mean size.", "sites": [{"height_ang": 0.95, "segregation_energy_eV": {"r2SCAN": -0.115, "HSE06": -0.125, "PBEsol": -0.091}, "r2SCAN": {"without_the_guest": {"stacking": "cubic", "neighbours_ang": "3 Al at 1.893, 1 Al at 1.911", "bader_charge_e": -2.5}, "neighbours_ang": "3 Al at 2.401, 1 Al at 2.479", "move_off_the_site_ang": 0.2, "bader_charge_e": -1.6, "gap_on_a_mesh_that_misses_the_band_edges_eV": 4.14}}, {"height_ang": -1.55, "segregation_energy_eV": {"r2SCAN": -0.062, "HSE06": -0.067, "PBEsol": -0.05}, "r2SCAN": {"without_the_guest": {"stacking": "hexagonal", "neighbours_ang": "3 Al at 1.889, 1 Al at 1.899", "bader_charge_e": -2.5}, "neighbours_ang": "3 Al at 2.393, 1 Al at 2.484", "move_off_the_site_ang": 0.15, "bader_charge_e": -1.6, "gap_on_a_mesh_that_misses_the_band_edges_eV": 4.02}}, {"height_ang": 3.45, "segregation_energy_eV": {"r2SCAN": 0.587}, "r2SCAN": {"without_the_guest": {"stacking": "hexagonal", "neighbours_ang": "3 Al at 1.889, 1 Al at 1.898", "bader_charge_e": -2.5}, "neighbours_ang": "3 Al at 2.393, 1 Al at 2.409", "move_off_the_site_ang": 0.06, "bader_charge_e": -1.62, "gap_on_a_mesh_that_misses_the_band_edges_eV": 4.6}}, {"height_ang": -4.04, "segregation_energy_eV": {"r2SCAN": 0.005}, "r2SCAN": {"without_the_guest": {"stacking": "hexagonal", "neighbours_ang": "3 Al at 1.889, 1 Al at 1.898", "bader_charge_e": -2.5}, "neighbours_ang": "3 Al at 2.398, 1 Al at 2.479", "move_off_the_site_ang": 0.17, "bader_charge_e": -1.61, "gap_on_a_mesh_that_misses_the_band_edges_eV": 4.49}}, {"height_ang": -11.52, "segregation_energy_eV": {"r2SCAN": -0.001}, "r2SCAN": {"without_the_guest": {"stacking": "hexagonal", "neighbours_ang": "3 Al at 1.889, 1 Al at 1.898", "bader_charge_e": -2.5}, "neighbours_ang": "3 Al at 2.399, 1 Al at 2.479", "move_off_the_site_ang": 0.17, "bader_charge_e": -1.61, "gap_on_a_mesh_that_misses_the_band_edges_eV": 4.65}}, {"height_ang": 13.41, "role": "the reference", "stands_at_eV": 0.292, "r2SCAN": {"without_the_guest": {"stacking": "hexagonal", "neighbours_ang": "3 Al at 1.889, 1 Al at 1.898", "bader_charge_e": -2.5}, "neighbours_ang": "3 Al at 2.398, 1 Al at 2.479", "move_off_the_site_ang": 0.17, "bader_charge_e": -1.61, "gap_on_a_mesh_that_misses_the_band_edges_eV": 4.66}}], "clean_fault_r2SCAN": {"energy_mJ_per_m2": 105, "expansion_along_the_normal_ang": 0.036, "volume_for_each_site_ang3": 10.42}, "perfect_crystal_r2SCAN": {"space_group": "P6_3mc (186)", "unstrained_cell_to_which_the_indices_refer": {"a_ang": 3.107, "b_ang": 3.107, "c_ang": 4.979, "alpha": 90.0, "beta": 90.0, "gamma": 120.0}, "bulk_modulus_at_fixed_shape_and_sites_GPa": 211, "unstrained_gap_eV": 4.91}, "structures_r2SCAN": {"about": "The atoms are those nearest the guest, in Å from it, with z along the fault's normal.", "cell_ang": [[9.321, -5.382, 0.0], [0.0, 10.763, 0.0], [-1.554, 0.897, 27.42]], "at_a_height_of_0.95_ang": ["Te 0.000 0.000 0.000", "Al -1.914 1.105 0.936", "Al 1.914 1.105 0.936", "Al 0.000 -2.210 0.936", "Al 0.000 0.000 -2.479", "N 0.000 1.881 -2.449", "N -1.629 -0.941 -2.449", "N 1.629 -0.941 -2.449", "N -1.609 2.779 0.187", "N 1.609 2.779 0.187", "N 3.211 0.003 0.187", "N -1.603 -2.783 0.187", "N 1.603 -2.783 0.187", "N -3.211 0.003 0.187", "Al 0.000 0.000 3.264", "N -1.608 0.928 2.766", "N 1.608 0.928 2.766", "N 0.000 -1.857 2.766"], "at_the_reference": ["Te 0.000 0.000 0.000", "Al -1.916 -1.106 0.926", "Al 0.000 2.212 0.926", "Al 1.916 -1.106 0.926", "Al 0.000 0.000 -2.479", "N 1.627 -0.939 -2.477", "N -1.627 -0.939 -2.477", "N 0.000 1.878 -2.477", "N 1.587 2.786 0.161", "N 3.206 -0.018 0.161", "N -1.619 -2.768 0.161", "N 1.619 -2.768 0.161", "N -3.206 -0.018 0.161", "N -1.587 2.786 0.161", "Al 0.000 0.000 3.245", "N 0.000 1.856 2.748", "N -1.608 -0.928 2.748", "N 1.608 -0.928 2.748"]}, "notes_on_the_results": {"doubts": ["The lowest form found isn't the same at every site, so a lower one may have been missed at some."]}, "run_times": ["r²SCAN relaxation of the perfect crystal, in the DFT code (4 atoms): 10 s on 8 vCPUs (AMD EPYC).", "r²SCAN relaxation of a fault, with single points of it and of the perfect crystal, in the DFT code, 2 runs (22 to 38 atoms): 43 to 101 s each on 16 vCPUs (AMD EPYC).", "a search of a guest's sites and forms on the learned potential PET-MAD (264 atoms): 285 s on 16 vCPUs (AMD EPYC).", "r²SCAN runs of the wide cell without a guest, in the DFT code, 2 runs (264 atoms): 15 to 72 s each on 16 vCPUs (AMD EPYC).", "r²SCAN relaxation and single point of a guest at one site, in the DFT code, 12 runs (264 atoms): 229 to 485 s each on 16 vCPUs (AMD EPYC, Intel Xeon).", "HSE06 single points on r²SCAN's structures, in the DFT code (264 atoms): 2,387 s on 32 vCPUs (AMD EPYC 9755).", "PBEsol search for the perfect crystal's volume, in the DFT code (4 atoms): 4 s on 8 vCPUs (AMD EPYC).", "PBEsol single points on r²SCAN's structures, in the DFT code, 3 runs (264 atoms): 157 to 299 s each on 16 vCPUs (Intel Xeon, Intel Xeon 6975P-C)."]}